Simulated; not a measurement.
{"formula": "Nb2Ru5Si", "space_group": "Pbam", "property": "plasma frequency and Fermi velocity", "method": {"name": "r²SCAN", "program": "The DFT code and BoltzTraP2 26.3.1", "known_error": "In our tests on 28 metals, its plasma frequencies missed the measured ones by 13% in the median and were mostly too high, most of all in the magnets Fe and FeSn, at 1.7 and 2.6 times the measured."}, "notes": ["BoltzTraP2 interpolated the bands from 1035 irreducible k-points. The sums over the Fermi surface are at 300 K, without spin–orbit coupling. The plasma frequency is Drude's, unscreened. All electrons are taken to have one mean free path λ, which isn't calculated. Correlations that make electrons heavier are left out."], "values": {"plasma_frequency_eV": 3.5, "rms_fermi_velocity_1e5_m_per_s": 3.58, "resistivity_times_mean_free_path_1e-16_ohm_m2": 15.2, "lowest_plasma_frequency_eV": 2.8, "highest_plasma_frequency_eV": 3.85, "resistivity_times_mean_free_path_along_best_axis_1e-16_ohm_m2": 11.6, "resistivity_times_mean_free_path_along_worst_axis_1e-16_ohm_m2": 24.4}, "structure": {"cell": {"a": 5.367, "b": 10.42, "c": 4.081}, "sites": [["Nb", "4g", 0.165, 0.1392, 0], ["Ru", "2b", 0, 0, 0.5], ["Ru", "4g", 0.176, 0.3934, 0], ["Ru", "4h", 0.0958, 0.7413, 0.5], ["Si", "2d", 0, 0.5, 0.5]], "relaxed_in": "r²SCAN", "starting_structure": "a guess, made by putting other elements into another crystal's structure, and relaxing or resizing it with learned potentials"}, "ground_state": {"method": "r²SCAN", "program": "dft", "energy_above_hull_meV_per_atom": 0, "magnetic_order": "none"}, "notes_on_the_results": {"notes": ["The plasma frequency is 3.85 eV along c, 3.76 along a and 2.80 along b, with a root mean square of 3.50. On their own k-mesh, these sums have 0.52 states per eV and atom at the Fermi level.", "The resistivity times λ is 11.6 × 10⁻¹⁶ Ω m² along c, 14.2 along a and 24.4 along b, with a harmonic mean of 15.2."]}, "run_times": {"this_property": ["r²SCAN single point with band energies, 8 runs (16 atoms, 210 k-points): from 11 s (bands at 72 k-points) to 40 s (bands at 518 k-points) on 16 vCPUs (AMD EPYC), summing to 3.6 min.", "BoltzTraP2, band interpolation and Boltzmann transport, 4 runs (16 atoms, 10 bands): from 4 s (72 irreducible k-points) to 11 s (1,035 irreducible k-points) on 4 vCPUs (AMD EPYC), summing to 24 s.", "Together these used 60 vCPU-minutes."]}}